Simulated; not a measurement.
{"property": "how strain changes a point defect's energies", "host": "monoclinic ZrO2", "formula": "ZrO2", "defect": "Al on a site of Zr paired with Cl on a site of O", "symbol": "Al_Zr–Cl_O", "method": "Plane-wave PAW DFT, in a supercell of 144 sites with one k-point away from Γ, Gaussian smearing of 0.01 eV and no symmetry, at 0 K and without vibrations, dispersion or spin–orbit coupling. Each charge starts from its own lowest site, structure and spin, which a search of many sites, rebonded shapes and random moves had found in r²SCAN and HSE06, without strain and with an older build. HSE06 relaxed the atoms to 0.005 eV/Å without strain, and to 0.01 at each strain of the series. DD-r²SCAN, r²SCAN and HSEsol each moved the atoms again, without strain. Each method has its own lattice and elastic constants, and its cutoff's middle is 510 eV in HSE06, 570 eV in DD-r²SCAN, 570 eV in r²SCAN and 570 eV in HSEsol. DD-r²SCAN is a dielectric-dependent global hybrid on r²SCAN, whose 20.6% of exact exchange is the inverse of r²SCAN's optical permittivity. Each relaxed cell was searched for lower electronic states, with an open shell's net spin held. A strained one starts from the unstrained structure and magnetic order, so another form may come lower under strain. Dipoles come from the stress less the perfect supercell's, averaged over the defect's own symmetry. Charged formation energies have Kumagai and Oba's correction, with r²SCAN's static permittivity and its slope in the strain. Their dipoles take the band edge's own slope, in place of the program's estimated offset.", "known_error": "Against measurements, and as a share of their mean size, HSE06 missed the volumes of 12 dopants in Si, Ge, GaAs and diamond by 20% on average, the pressure shifts of 16 levels in Si, Ge, GaAs and InP by 19%, and the traceless dipoles of 6 defects in Si and diamond by 26%, with every clear sign right. Most of those levels' shifts are largely the band's own. No other host was checked, and so no oxide or nitride.", "definitions": "Strain and stress are positive in tension. The conventional cell's a lies along x and its b in the plane of x and y, and tensors are listed as xx, yy, zz, yz, xz and xy. The elastic dipole is minus the formation energy's slope in the strain, with the atoms' chemical potentials fixed. The relaxation volume is that energy's slope in the pressure, where 1 Å³ is 6.24 meV/GPa. It's the crystal's change of volume at a fixed number of sites. An atom's listed neighbours are only its nearest, and may leave out bonds that are over about a tenth longer. A charged defect's values depend on where its electrons go, and have the Fermi level tied to the valence band's top unless they name the conduction band. Where a strain splits either edge, dipoles and slopes take its mean, while the series takes the highest valence state and the lowest conduction one. Under biaxial strain the crystal is a film on the named plane with a free face, and under uniaxial stress a bar along the named direction with free sides, both by linear elasticity. The values hold only for the printed form and its copies under the host's symmetry. Any form on an unlike site or along an unlike bond wasn't strained, though it can lie close in energy and have slopes of the other sign.", "notes": ["By the search it can also take the charge +4, at which it wasn't strained.", "All the methods share a supercell and k-point that needn't have the host's symmetry. Where an unpaired electron has nearly equal orbitals to choose from, that can pick one or turn the dipole.", "r²SCAN has no value for the charge -1, since a carrier spread over the supercell.", "In HSE06 the charge -1 has a carrier that is only weakly bound, and spreads over many atoms. Its dipole's shape and axis may follow the supercell and its k-point, so those, its slopes and its series away from pure pressure are unreliable in every method."], "host_crystal": {"space_group": "P2_1/c", "a_b_c_Å": {"HSE06": [5.15, 5.197, 5.323], "DD-r²SCAN": [5.135, 5.199, 5.305], "r²SCAN": [5.153, 5.225, 5.33], "HSEsol": [5.11, 5.179, 5.268]}, "β_in_HSE06_degrees": 99.6, "volume_per_atom_Å3": {"HSE06": 11.71, "DD-r²SCAN": 11.65, "r²SCAN": 11.8, "HSEsol": 11.46}, "bulk_modulus_GPa": {"HSE06": 203, "DD-r²SCAN": 185, "r²SCAN": 176, "HSEsol": 183}, "elastic_constants_in_HSE06_GPa": {"C11": 344, "C12": 177, "C13": 107, "C15": 45, "C22": 393, "C23": 170, "C25": -6, "C33": 293, "C35": 1, "C44": 87, "C46": -10, "C55": 92, "C66": 130}, "band_gap_eV": {"HSE06": 5.3, "DD-r²SCAN": 6.02, "r²SCAN": 4.15, "HSEsol": 5.23}, "gap_under_pressure_meV_per_GPa": {"HSE06": -3.6, "DD-r²SCAN": 1.9, "r²SCAN": 0.8, "HSEsol": 6.7}, "dipole_to_add_per_unit_charge_for_the_conduction_band_in_HSE06_eV": [0.1, 3.7, -3.5, 0.0, -2.1, 0.0]}, "states": [{"charge": 0, "net_spin_μB": 0, "structure_in_HSE06": {"point_group_within_0.1_Å": "1", "in_words": "One Al has 5 O at 1.81 to 2.03 Å and 1 Cl at 2.30 Å, and lies 0.64 Å from a site of Zr, which in the perfect crystal has 7 neighbours at a mean 2.15 Å. One Cl has 1 Al at 2.30 Å, 2 Zr at 2.49 to 2.52 Å and 2 O at 2.70 to 2.73 Å, and lies 0.31 Å from a site of O, which in the perfect crystal has 3 neighbours at a mean 2.08 Å. The host's other largest moves are O by 0.38 Å.", "nearest_atoms_Å": ["Al 0.57 0.88 -0.48", "Cl -0.58 -0.85 0.51", "O 1.62 2.08 -1.35", "O -1.10 1.70 -0.49", "O -0.16 -0.01 -2.06", "O 1.19 1.75 1.17", "O 1.99 -0.49 -0.92", "Zr -2.63 -2.27 0.37", "Zr 0.10 -1.78 2.75", "O 1.74 -0.83 1.89"]}, "Bader_charges_and_volumes_in_HSE06": "Al +2.58 e and 3.4 Å³; Cl -0.75 e and 20.3 Å³; the perfect host's O -1.36 e and 12.7 Å³; the perfect host's Zr +2.73 e and 9.8 Å³", "elastic_dipole_eV": {"HSE06": [4.9, 1.6, 9.6, -8.2, 2.5, 3.2], "DD-r²SCAN": [4.8, 1.3, 9.1, -8.6, 2.5, 3.4], "r²SCAN": [4.9, 1.4, 8.9, -8.0, 2.3, 3.2], "HSEsol": [4.4, 1.7, 7.9, -8.3, 2.5, 3.5]}, "relaxation_volume_Å3": {"HSE06": 4.9, "DD-r²SCAN": 5.6, "r²SCAN": 5.8, "HSEsol": 4.8}, "slopes_of_the_formation_energy": {"meV_per_%_of_biaxial_strain": {"(0 0 1)": {"HSE06": 37, "DD-r²SCAN": 40, "r²SCAN": 35, "HSEsol": 24}}, "meV_per_%_of_strain_under_uniaxial_stress": {"[1 0 0]": {"HSE06": -17, "DD-r²SCAN": -26, "r²SCAN": -26, "HSEsol": -19}}}}, {"charge": -1, "net_spin_μB": 1, "structure_in_HSE06": {"point_group_within_0.04_Å": "1", "in_words": "One Al has 5 O at 1.82 to 2.03 Å and 1 Cl at 2.32 Å, and lies 0.62 Å from a site of Zr, which in the perfect crystal has 7 neighbours at a mean 2.15 Å. One Cl has 1 Al at 2.32 Å, 2 Zr at 2.52 Å and 2 O at 2.71 to 2.72 Å, and lies 0.31 Å from a site of O, which in the perfect crystal has 3 neighbours at a mean 2.08 Å. The host's other largest moves are O by 0.38 Å and O by 0.31 Å. The largest moments, in μB, are 0.37 on Zr.", "nearest_atoms_Å": ["Al 0.56 0.92 -0.45", "Cl -0.57 -0.89 0.48", "O 1.60 2.12 -1.31", "O -1.11 1.72 -0.45", "O -0.16 0.04 -2.05", "O 1.19 1.78 1.20", "O 1.99 -0.45 -0.90", "Zr -2.66 -2.29 0.43", "Zr 0.09 -1.74 2.76", "O 1.73 -0.79 1.91"]}, "Bader_charges_and_volumes_in_HSE06": "Al +2.58 e and 3.4 Å³; Cl -0.76 e and 20.4 Å³", "elastic_dipole_eV": {"HSE06": [8.2, 2.6, 8.9, -7.4, 0.0, 0.9], "DD-r²SCAN": [9.0, 2.0, 10.6, -7.7, -0.4, 0.7], "HSEsol": [8.7, 2.2, 9.5, -7.5, -0.3, 1.2]}, "relaxation_volume_Å3": {"HSE06": 6.2, "DD-r²SCAN": 8.6, "HSEsol": 8.0}, "relaxation_volume_with_the_Fermi_level_at_the_conduction_band_Å3": {"HSE06": 6.8, "DD-r²SCAN": 8.3, "HSEsol": 6.9}, "slopes_of_the_formation_energy": {"meV_per_%_of_biaxial_strain": {"(0 0 1)": {"HSE06": -24, "DD-r²SCAN": -5, "HSEsol": -18}}, "meV_per_%_of_strain_under_uniaxial_stress": {"[1 0 0]": {"HSE06": -60, "DD-r²SCAN": -81, "HSEsol": -76}}}}], "levels": [{"transition": "(0/-1)", "above_the_valence_band_eV": {"HSE06": 5.11, "DD-r²SCAN": 5.55, "HSEsol": 5.12}, "growth_of_its_distance_from_the_valence_band_meV_per_GPa": {"HSE06": 8, "DD-r²SCAN": 19, "HSEsol": 20}, "growth_of_its_distance_from_the_conduction_band_meV_per_GPa": {"HSE06": -12, "DD-r²SCAN": -17, "HSEsol": -13}}], "agreement_of_the_methods": "Each of the defect's volumes and slopes has 3 to 4 methods. Of the 9 that aren't close to zero, they agree on every sign, and their range is a median 30% of the largest size. They agree on the order of the charges' volumes.", "series_in_HSE06": {"hydrostatic_pressure": {"volume_change_%": [-1.5, 0.0, 1.5], "pressure_GPa": [2.91, 0.0, -3.05], "band_gap_eV": [5.294, 5.296, 5.311], "charge_0": {"change_in_formation_energy_meV": [88, 0, -99], "mean_distance_from_Al_to_its_5_nearest_O_Å": [1.919, 1.922, 1.927], "mean_distance_from_Cl_to_its_1_nearest_Al_Å": [2.298, 2.304, 2.319]}, "charge_-1": {"change_in_formation_energy_meV": [122, 0, -117], "mean_distance_from_Al_to_its_5_nearest_O_Å": [1.92, 1.923, 1.927], "mean_distance_from_Cl_to_its_1_nearest_Al_Å": [2.309, 2.316, 2.328]}, "(0/-1)_above_the_valence_band_eV": [5.142, 5.107, 5.09]}, "biaxial_strain_on_(0 0 1)": {"strain_%": [-2.0, -1.0, 0.0, 1.0, 2.0], "stress_GPa": [-8.19, -4.09, 0.0, 3.97, 7.74], "volume_change_per_unit_strain": 1.05, "band_gap_eV": [5.553, 5.396, 5.296, 5.226, 5.17], "rise_of_the_valence_top_beyond_its_mean_slope_meV": [-42, -12, 0, -10, -36], "charge_0": {"change_in_formation_energy_meV": [-163, -60, 0, 20, 8], "mean_distance_from_Al_to_its_5_nearest_O_Å": [1.903, 1.913, 1.922, 1.931, 1.936], "mean_distance_from_Cl_to_its_1_nearest_Al_Å": [2.259, 2.273, 2.304, 2.343, 2.387]}, "charge_-1": {"change_in_formation_energy_meV": [3, 15, 0, -34, -86], "mean_distance_from_Al_to_its_5_nearest_O_Å": [1.904, 1.914, 1.923, 1.931, 1.936], "mean_distance_from_Cl_to_its_1_nearest_Al_Å": [2.259, 2.281, 2.316, 2.355, 2.399]}, "(0/-1)_above_the_valence_band_eV": [5.273, 5.182, 5.107, 5.054, 5.013]}, "uniaxial_stress_along_[1 0 0]": {"strain_%": [-1.0, 0.0, 1.0], "stress_GPa": [-2.3, 0.0, 2.43], "volume_change_per_unit_strain": 0.47, "band_gap_eV": [5.296, 5.296, 5.285], "charge_0": {"change_in_formation_energy_meV": [18, 0, -17], "mean_distance_from_Al_to_its_5_nearest_O_Å": [1.921, 1.922, 1.924], "mean_distance_from_Cl_to_its_1_nearest_Al_Å": [2.302, 2.304, 2.308]}, "charge_-1": {"change_in_formation_energy_meV": [62, 0, -58], "mean_distance_from_Al_to_its_5_nearest_O_Å": [1.922, 1.923, 1.925], "mean_distance_from_Cl_to_its_1_nearest_Al_Å": [2.315, 2.316, 2.318]}, "(0/-1)_above_the_valence_band_eV": [5.151, 5.107, 5.066]}}, "run_times": ["HSE06 relaxation and search for lower states of the perfect supercell, in the DFT code (144 atoms): 37 s on one H200.", "HSE06 relaxation and search for lower states, in the DFT code, 2 runs (144 atoms): 34 to 48 s each on one H100.", "HSE06 relaxations and searches for lower states under strain of the perfect supercell, in the DFT code, 2 runs (144 atoms): 54 to 107 s each on one H100.", "HSE06 relaxations and searches for lower states under strain of the perfect supercell, in the DFT code (144 atoms): 51 s on one H200.", "HSE06 relaxations and searches for lower states under strain, in the DFT code, 2 runs (144 atoms): 235 to 241 s each on one H100.", "DD-r²SCAN relaxation and search for lower states of the perfect supercell, in the DFT code (144 atoms): 49 s on one H200.", "DD-r²SCAN relaxation and search for lower states, in the DFT code, 2 runs (144 atoms): 56 to 62 s each on one H100.", "r²SCAN relaxation and search for lower states of the perfect supercell, in the DFT code (144 atoms): 147 s on 8 vCPUs (AMD EPYC).", "r²SCAN relaxation and search for lower states, in the DFT code, 2 runs (144 atoms): 486 to 641 s each on 8 vCPUs (AMD EPYC 9755, Intel Xeon).", "HSEsol relaxation and search for lower states of the perfect supercell, in the DFT code (144 atoms): 46 s on one H200.", "HSEsol relaxation and search for lower states, in the DFT code, 2 runs (144 atoms): 50 to 63 s each on one H100."]}